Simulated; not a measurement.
{"material": "Pm-3m RuAl(100) on Cmc2₁ Sr₂Nb₂O₇(010)", "family": "metals on semiconductors and insulators", "design": {"substrate": "Sr2Nb2O7", "film": "RuAl", "fit": 1}, "method": "One abrupt interface between two stoichiometric slabs in vacuum, at 0 K, with the film strained to the substrate. Indices are on the axes of each space group's standard setting. Each crystal was relaxed beforehand in r²SCAN+rVV10 in VASP. The learned potential PET-MAD ranked its faces and endings, and with D3 chose the arrangement, and but for magnetic metals and some other magnets set the film's thinning and inner displacements and each slab's far face, which DFT holds as they are. r²SCAN+rVV10 in our DFT code (PAW, 480 eV, dipole correction) relaxed up to 6 Å on each side of the interface, and the same atoms of each slab alone, for up to three pairs of endings. The values are those of the pair with the highest work of separation less the cost of its two cuts, which is the potential's less what the bare slabs gain in DFT. Band edges are those of the unstrained bulk crystals in HSE06, plus any spin–orbit shift, lined up by the atoms' potentials in each slab's middle, and followed to the interface along any field there. The spin–orbit shifts of Sr₂Nb₂O₇ are from r²SCAN in VASP. For Sr₂Nb₂O₇, VASP's first run ended with a residual of over 0.02 in its density, so the shifts are a second's, which left the kinetic energy's density unmixed.", "check_against_measurements": {"summary": "The barriers were compared with published measurements on 249 pairs, whatever face was measured and with a pair's two barriers related by its measured gap, and were 0.45 eV off for electrons and 0.53 for holes (root mean square), with the largest misses on wide gaps. Their differences between two substrates under one metal beat predicting none, though for electrons only narrowly without the gaps of over 5 eV, but those between two metals on one substrate didn't: they were 0.44 eV off against 0.38, though 70% of those measured at 0.2 eV or more had the right sign. The works were compared with those of 62 pairs, mostly from liquid drops on ceramics or glass and then raised by 28% (the median by which the solid metals' calculated surface energies exceed their liquids' measured surface tensions), and were 0.76 J/m² too high on average, most of all on nitrides, SiC and diamond, and their differences were worse than predicting none (1.04 against 0.54 J/m²). The dipole is unchecked. Where two metals' barriers were calculated to differ by 0.65 eV or more, the measured difference was typically a third of that, so a ranking of metals is the calculation's, and may not hold in real contacts. The 25 electron barriers that were calculated at 0.6 eV or less, with 1.5 eV or more for holes, were 0.5 eV too low on average. About a fifth of the library was added after this comparison: most of its magnets, ordered alloys and semimetals, every crystal of over 24 atoms, and those with Pr, Nd or a noble gas. Eleven electron barriers with those metals, seven of them Cr's, were then 0.77 eV off, or 0.43 without Cr on BN, which was 2.2 eV too low. Three more were stopped unfinished.", "properties": {"electron barrier": {"bar": "missed, with an error in a change of substrate of 0.63 eV, against a bar of 0.40 and 1.31 for predicting no change", "least_change_taken_as_resolved": "0.65 eV"}, "hole barrier": {"bar": "missed, with an error in a change of substrate of 0.80 eV, against a bar of 0.40 and 1.71 for predicting no change", "least_change_taken_as_resolved": "0.8 eV"}}, "failed": {"a barrier's change between two metals on one substrate": "an error of 0.44 eV, against a bar of 0.40 and 0.38 for predicting no change", "work of separation": "an error in a change of 1.04 J/m², against a bar of 0.45 and 0.54 for predicting no change"}}, "known_limit": "Against measurements of liquid metals on crystals with a gap, this method's works of separation did worse than predicting no change. They are those of ideal, clean faces, and can be many times the measured ones, above all on diamond, SiC and nitrides. Our DFT code often warns that a k-mesh, which is shifted off Γ, lacks the crystal's symmetry. For 107 bulk crystals with that warning, the HSE06 gaps were within 0.1 eV of VASP's. Its effect on the slabs is untested.", "warnings": ["Nothing tests how far the two crystals would react in time, or whether this interface could be grown. Other faces, endings or oxygen contents can give very different values."], "caution": "Some of these results are doubtful; see the notes after them.", "substrate": {"formula": "Sr2Nb2O7", "space_group": "Cmc2_1", "lattice_lengths_A": [3.961, 26.652, 5.713], "face": "(010)", "cells_in_the_ending": 1, "outer_planes_before_relaxing": "SrO, O at 0.4 Å, Nb at 1.4 Å, O at 1.7 Å", "on_the_relaxed_bare_face": "each element's outermost atom lies at a depth of 0.0 Å for O, 0.7 Å for Sr and 1.3 Å for Nb", "hse06_gap_eV": 4.16, "r2scan_rvv10_gap_without_spin_orbit_coupling_eV": 3.18, "spin_orbit_coupling_included": true, "bare_ionisation_energy_eV": 7.71, "bare_electron_affinity_eV": 3.55}, "film": {"formula": "RuAl", "space_group": "Pm-3m", "lattice_lengths_A": [2.979, 2.979, 2.979], "face": "(100)", "cells_in_the_ending": 1, "outer_planes_before_relaxing": "Al, Ru at 1.5 Å, Al at 3.0 Å", "on_the_relaxed_bare_face": "each element's outermost atom lies at a depth of 0.0 Å for Al and 1.3 Å for Ru", "note": "The lattice lengths are the unstrained crystal's, and the bare levels the strained film's.", "bare_work_function_eV": 3.12}, "fit": "8 cells of RuAl(100) on 3 of Sr₂Nb₂O₇(010), with [010] along [001], in 67.9 Å² and 196 atoms; the film is strained by −0.3% and −4.1% in the plane and +2.4% along its normal", "values": {"electron_barrier_eV": 0.02, "hole_barrier_eV": 4.14, "work_of_separation_J_per_m2": 1.77, "shortest_distance_across_A": 1.8, "interface_dipole_eV": -0.45}, "standard_errors": {"electron_barrier_eV": 0.2, "hole_barrier_eV": 0.2, "interface_dipole_eV": 0.2}, "definitions": {"electron_barrier_eV": "The substrate's conduction edge less the Fermi level.", "hole_barrier_eV": "The Fermi level less the substrate's valence edge.", "work_of_separation_J_per_m2": "The energy to part the interface into two relaxed slabs, with the film still strained.", "shortest_distance_across_A": "The shortest distance between an atom of the substrate and one of the film.", "interface_dipole_eV": "How far joining raises the film's levels against the substrate's, from where a common vacuum level puts them.", "standard_errors": "Rough allowances for tied endings, a field in a slab, charge in r²SCAN's bands or a semimetal's gap on the k-mesh. They aren't statistical, and leave out the method's own error."}, "search": ["the learned potential PET-MAD, with D3's dispersion, relaxed 32 placings of 2 pairs of endings, and has a work of separation of 1.87 J/m² for this one", "Sr₂Nb₂O₇ ends, before relaxing and in one cell of its face, in SrO, O at 0.4 Å, Nb at 1.4 Å, O at 1.7 Å", "RuAl ends, before relaxing and in one cell of its face, in Al, Ru at 1.5 Å, Al at 3.0 Å"], "other_endings": ["in the same DFT with RuAl ending in Ru, Al at 1.5 Å, Ru at 3.0 Å, which ranks 0.26 J/m² behind: electron barrier 0.20 eV, hole barrier 3.96 eV, dipole +0.90 eV and work of separation 1.49 J/m², with a bare work function of 4.65 eV for RuAl and Ru–O nearest across (its joined cell's furthest atom, of Sr, moved 0.83 Å; less sure, for charge in r²SCAN's own bands)"], "bonding": "shortest distance across 1.80 Å (Al–O, the film's atom first); contacts within 1.17 times their covalent radii and 0.7 Å of both atoms' shortest: Al–O 8.8 per nm² at 1.80–1.86 Å, Al–Sr 2.9 per nm² at 3.56–3.59 Å", "structure": {"cell_A": [[0.0, 5.713, 0.0], [-11.883, 0.0, 0.0], [0.0, 0.0, 50.4]], "symbols": "O Sr O Nb O O O Nb Sr O O O O Sr Nb O O O Nb O Sr O O Sr O Nb O O O Nb Sr O O O O Sr Nb O O O Nb O Sr O O Sr O Nb O O O Nb Sr O O O O Sr Nb O O O Nb O Sr O O Sr O Nb O O O Nb Sr O O O O Sr Nb O O O Nb O Sr O O Sr O Nb O O O Nb Sr O O O O Sr Nb O O O Nb O Sr O O Sr O Nb O O O Nb Sr O O O O Sr Nb O O O Nb O Sr O Ru Al Ru Al Ru Al Ru Al Ru Al Ru Al Ru Al Ru Al Ru Al Ru Al Ru Al Ru Al Ru Al Ru Al Ru Al Ru Al Ru Al Ru Al Ru Al Ru Al Ru Al Ru Al Ru Al Ru Al Ru Al Ru Al Ru Al Ru Al Ru Al Ru Al Ru Al Ru Al", "substrate_atoms": 132, "positions_from_the_learned_potential_A": [[-7.92, 1.04, 6.78], [-5.94, 2.41, 7.47], [-7.92, 3.89, 7.16], [-7.92, 5.46, 8.05], [-5.94, 5.67, 8.43], [-7.92, 1.75, 9.46], [-7.92, 4.61, 10.01], [-7.91, 2.88, 10.92], [-5.94, 0.02, 11.07], [-5.94, 2.99, 11.15], [-7.92, 1.42, 12.26], [-7.92, 4.28, 12.67], [-5.94, 0.14, 13.77], [-5.94, 2.87, 13.84], [-7.92, 0.01, 14.02], [-7.92, 1.74, 14.94], [-7.92, 4.56, 15.44], [-5.94, 2.88, 16.49], [-7.92, 2.69, 16.8], [-7.92, 1.18, 17.81], [-5.94, 5.35, 17.96], [-3.96, 3.9, 18.21], [-5.94, 1.04, 20.05], [-7.92, 2.5, 20.3], [-5.94, 4.04, 20.45], [-5.94, 5.55, 21.46], [-7.92, 0.03, 21.77], [-5.94, 1.7, 22.82], [-5.94, 4.6, 23.32], [-5.94, 2.86, 24.24], [-3.96, 0.02, 24.42], [-7.92, 3.0, 24.49], [-5.94, 1.42, 25.58], [-5.94, 4.28, 26.0], [-3.94, 0.18, 27.21], [-7.94, 2.96, 27.14], [-5.94, 0.13, 27.19], [-5.94, 1.73, 28.38], [-5.94, 4.62, 28.71], [-3.98, 3.04, 29.69], [-5.94, 3.02, 29.96], [-5.94, 1.54, 31.22], [-7.84, 0.09, 30.25], [-5.94, 4.38, 31.33], [-3.96, 1.04, 6.78], [-1.98, 2.41, 7.47], [-3.96, 3.89, 7.16], [-3.96, 5.46, 8.05], [-1.98, 5.67, 8.43], [-3.96, 1.75, 9.46], [-3.96, 4.61, 10.01], [-3.95, 2.88, 10.92], [-1.98, 0.02, 11.07], [-1.98, 2.99, 11.15], [-3.96, 1.42, 12.26], [-3.96, 4.28, 12.67], [-1.98, 0.14, 13.77], [-1.98, 2.87, 13.84], [-3.96, 0.01, 14.02], [-3.96, 1.74, 14.94], [-3.96, 4.56, 15.44], [-1.98, 2.88, 16.49], [-3.96, 2.69, 16.8], [-3.96, 1.18, 17.81], [-1.98, 5.35, 17.96], [-0.0, 3.9, 18.21], [-1.98, 1.04, 20.05], [-3.96, 2.5, 20.3], [-1.98, 4.04, 20.45], [-1.98, 5.55, 21.46], [-3.96, 0.03, 21.77], [-1.98, 1.7, 22.82], [-1.98, 4.6, 23.32], [-1.98, 2.86, 24.24], [-0.0, 0.02, 24.42], [-3.96, 3.0, 24.49], [-1.98, 1.42, 25.58], [-1.98, 4.28, 26.0], [-11.88, 0.2, 27.11], [-3.94, 2.96, 27.14], [-1.96, 0.13, 27.22], [-1.89, 1.68, 28.52], [-1.83, 4.56, 28.76], [-11.88, 2.97, 30.21], [-2.01, 3.02, 30.1], [-2.33, 1.56, 31.35], [-4.04, 0.09, 30.25], [-2.34, 4.37, 31.43], [-11.88, 1.04, 6.78], [-9.9, 2.41, 7.47], [-11.88, 3.89, 7.16], [-11.88, 5.46, 8.05], [-9.9, 5.67, 8.43], [-11.88, 1.75, 9.46], [-11.88, 4.61, 10.01], [-11.87, 2.88, 10.92], [-9.9, 0.02, 11.07], [-9.9, 2.99, 11.15], [0.0, 1.42, 12.26], [0.0, 4.28, 12.67], [-9.9, 0.14, 13.77], [-9.9, 2.87, 13.84], [0.0, 0.01, 14.02], [0.0, 1.74, 14.94], [0.0, 4.56, 15.44], [-9.9, 2.88, 16.49], [0.0, 2.69, 16.8], [0.0, 1.18, 17.81], [-9.9, 5.35, 17.96], [-7.92, 3.9, 18.21], [-9.9, 1.04, 20.05], [0.0, 2.5, 20.3], [-9.9, 4.04, 20.45], [-9.9, 5.55, 21.46], [0.0, 0.03, 21.77], [-9.9, 1.7, 22.82], [-9.9, 4.6, 23.32], [-9.9, 2.86, 24.24], [-7.92, 0.02, 24.42], [-11.88, 3.0, 24.49], [-9.9, 1.42, 25.58], [-9.9, 4.28, 26.0], [-7.94, 0.18, 27.21], [-0.0, 3.01, 27.19], [-9.92, 0.12, 27.22], [-10.0, 1.68, 28.52], [-10.05, 4.56, 28.75], [-7.9, 3.04, 29.69], [-9.87, 3.01, 30.1], [-9.56, 1.56, 31.35], [-11.88, 0.17, 30.2], [-9.55, 4.37, 31.43], [-10.4, 2.97, 43.62], [-8.91, 4.4, 42.17], [-10.4, 2.97, 40.67], [-8.91, 4.4, 39.16], [-10.38, 2.97, 37.67], [-8.85, 4.4, 36.13], [-10.39, 2.97, 34.71], [-9.03, 4.39, 33.18], [-7.43, 2.97, 43.62], [-5.94, 4.4, 42.17], [-7.43, 2.97, 40.67], [-5.94, 4.4, 39.16], [-7.4, 2.97, 37.63], [-5.94, 4.4, 36.03], [-7.45, 2.96, 34.5], [-5.94, 4.39, 33.13], [-4.46, 2.97, 43.62], [-2.97, 4.4, 42.17], [-4.46, 2.97, 40.67], [-2.97, 4.4, 39.16], [-4.48, 2.97, 37.63], [-3.03, 4.4, 36.13], [-4.43, 2.96, 34.5], [-2.85, 4.39, 33.18], [-1.48, 2.97, 43.62], [-11.88, 4.4, 42.17], [-1.49, 2.97, 40.67], [-0.0, 4.4, 39.16], [-1.51, 2.97, 37.67], [-0.0, 4.4, 36.22], [-1.49, 2.97, 34.71], [-0.0, 4.4, 33.43], [-10.4, 0.11, 43.62], [-8.91, 1.54, 42.17], [-10.4, 0.11, 40.67], [-8.91, 1.54, 39.16], [-10.38, 0.11, 37.67], [-8.86, 1.54, 36.14], [-10.39, 0.11, 34.71], [-9.05, 1.55, 33.14], [-7.43, 0.11, 43.62], [-5.94, 1.54, 42.17], [-7.43, 0.11, 40.67], [-5.94, 1.54, 39.16], [-7.4, 0.11, 37.63], [-5.94, 1.53, 36.04], [-7.46, 0.12, 34.46], [-5.94, 1.54, 33.07], [-4.46, 0.11, 43.62], [-2.97, 1.54, 42.17], [-4.46, 0.11, 40.67], [-2.97, 1.54, 39.16], [-4.48, 0.11, 37.63], [-3.02, 1.54, 36.14], [-4.42, 0.12, 34.46], [-2.83, 1.55, 33.14], [-1.48, 0.11, 43.62], [-11.88, 1.54, 42.17], [-1.49, 0.11, 40.67], [-0.0, 1.54, 39.16], [-1.51, 0.11, 37.67], [-0.0, 1.54, 36.23], [-1.49, 0.11, 34.71], [-0.0, 1.54, 33.43]], "relaxed_positions_A": [[-7.92, 1.04, 6.78], [-5.94, 2.41, 7.47], [-7.92, 3.89, 7.16], [-7.92, 5.46, 8.05], [-5.94, 5.67, 8.43], [-7.92, 1.75, 9.46], [-7.92, 4.61, 10.01], [-7.91, 2.88, 10.92], [-5.94, 0.02, 11.07], [-5.94, 2.99, 11.15], [-7.92, 1.42, 12.26], [-7.92, 4.28, 12.67], [-5.94, 0.14, 13.77], [-5.94, 2.87, 13.84], [-7.92, 0.01, 14.02], [-7.92, 1.74, 14.94], [-7.92, 4.56, 15.44], [-5.94, 2.88, 16.49], [-7.92, 2.69, 16.8], [-7.92, 1.18, 17.81], [-5.94, 5.35, 17.96], [-3.96, 3.9, 18.21], [-5.94, 1.04, 20.05], [-7.92, 2.5, 20.3], [-5.94, 4.04, 20.45], [-5.94, 5.55, 21.46], [-7.92, 0.03, 21.77], [-5.94, 1.7, 22.82], [-5.94, 4.6, 23.32], [-5.94, 2.86, 24.24], [-3.96, 0.02, 24.42], [-7.92, 3.0, 24.49], [-5.94, 1.42, 25.58], [-5.94, 4.28, 26.0], [-3.95, 0.16, 27.23], [-7.94, 2.97, 27.14], [-5.94, 0.13, 27.19], [-5.94, 1.78, 28.34], [-5.94, 4.66, 28.74], [-3.99, 3.05, 29.69], [-5.94, 3.02, 29.96], [-5.94, 1.55, 31.22], [-7.85, 0.08, 30.18], [-5.94, 4.38, 31.33], [-3.96, 1.04, 6.78], [-1.98, 2.41, 7.47], [-3.96, 3.89, 7.16], [-3.96, 5.46, 8.05], [-1.98, 5.67, 8.43], [-3.96, 1.75, 9.46], [-3.96, 4.61, 10.01], [-3.95, 2.88, 10.92], [-1.98, 0.02, 11.07], [-1.98, 2.99, 11.15], [-3.96, 1.42, 12.26], [-3.96, 4.28, 12.67], [-1.98, 0.14, 13.77], [-1.98, 2.87, 13.84], [-3.96, 0.01, 14.02], [-3.96, 1.74, 14.94], [-3.96, 4.56, 15.44], [-1.98, 2.88, 16.49], [-3.96, 2.69, 16.8], [-3.96, 1.18, 17.81], [-1.98, 5.35, 17.96], [0.0, 3.9, 18.21], [-1.98, 1.04, 20.05], [-3.96, 2.5, 20.3], [-1.98, 4.04, 20.45], [-1.98, 5.55, 21.46], [-3.96, 0.03, 21.77], [-1.98, 1.7, 22.82], [-1.98, 4.6, 23.32], [-1.98, 2.86, 24.24], [0.0, 0.02, 24.42], [-3.96, 3.0, 24.49], [-1.98, 1.42, 25.58], [-1.98, 4.28, 26.0], [-11.88, 0.17, 27.12], [-3.94, 2.97, 27.14], [-1.96, 0.13, 27.21], [-1.88, 1.72, 28.49], [-1.83, 4.58, 28.78], [-11.88, 2.97, 30.26], [-2.02, 3.01, 30.1], [-2.34, 1.56, 31.34], [-4.03, 0.08, 30.18], [-2.36, 4.38, 31.43], [-11.88, 1.04, 6.78], [-9.9, 2.41, 7.47], [-11.88, 3.89, 7.16], [-11.88, 5.46, 8.05], [-9.9, 5.67, 8.43], [-11.88, 1.75, 9.46], [-11.88, 4.61, 10.01], [-11.87, 2.88, 10.92], [-9.9, 0.02, 11.07], [-9.9, 2.99, 11.15], [0.0, 1.42, 12.26], [0.0, 4.28, 12.67], [-9.9, 0.14, 13.77], [-9.9, 2.87, 13.84], [0.0, 0.01, 14.02], [0.0, 1.74, 14.94], [0.0, 4.56, 15.44], [-9.9, 2.88, 16.49], [0.0, 2.69, 16.8], [0.0, 1.18, 17.81], [-9.9, 5.35, 17.96], [-7.92, 3.9, 18.21], [-9.9, 1.04, 20.05], [0.0, 2.5, 20.3], [-9.9, 4.04, 20.45], [-9.9, 5.55, 21.46], [0.0, 0.03, 21.77], [-9.9, 1.7, 22.82], [-9.9, 4.6, 23.32], [-9.9, 2.86, 24.24], [-7.92, 0.02, 24.42], [-11.88, 3.0, 24.49], [-9.9, 1.42, 25.58], [-9.9, 4.28, 26.0], [-7.94, 0.16, 27.23], [0.0, 3.03, 27.18], [-9.93, 0.13, 27.21], [-10.0, 1.72, 28.49], [-10.06, 4.58, 28.78], [-7.9, 3.05, 29.69], [-9.87, 3.01, 30.1], [-9.55, 1.56, 31.34], [-11.88, 0.15, 30.23], [-9.52, 4.38, 31.43], [-10.4, 2.97, 43.66], [-8.91, 4.39, 42.21], [-10.4, 2.96, 40.71], [-8.91, 4.39, 39.2], [-10.37, 2.97, 37.73], [-8.85, 4.4, 36.18], [-10.36, 2.96, 34.74], [-9.01, 4.38, 33.18], [-7.42, 2.97, 43.66], [-5.94, 4.39, 42.21], [-7.43, 2.96, 40.71], [-5.94, 4.39, 39.2], [-7.4, 2.97, 37.69], [-5.94, 4.4, 36.08], [-7.44, 2.95, 34.53], [-5.94, 4.39, 33.13], [-4.45, 2.97, 43.66], [-2.97, 4.39, 42.21], [-4.46, 2.96, 40.71], [-2.97, 4.39, 39.2], [-4.48, 2.97, 37.69], [-3.04, 4.4, 36.18], [-4.44, 2.95, 34.53], [-2.87, 4.38, 33.18], [-1.48, 2.97, 43.66], [-11.88, 4.39, 42.21], [-1.48, 2.96, 40.71], [-0.0, 4.39, 39.2], [-1.51, 2.97, 37.73], [-0.0, 4.39, 36.26], [-1.52, 2.96, 34.74], [-0.0, 4.38, 33.5], [-10.4, 0.11, 43.66], [-8.91, 1.54, 42.21], [-10.4, 0.11, 40.71], [-8.91, 1.54, 39.2], [-10.37, 0.11, 37.72], [-8.85, 1.53, 36.19], [-10.37, 0.11, 34.72], [-9.04, 1.54, 33.14], [-7.42, 0.11, 43.66], [-5.94, 1.54, 42.21], [-7.43, 0.11, 40.71], [-5.94, 1.54, 39.2], [-7.4, 0.11, 37.69], [-5.94, 1.53, 36.09], [-7.45, 0.12, 34.49], [-5.94, 1.54, 33.07], [-4.45, 0.11, 43.66], [-2.97, 1.54, 42.21], [-4.46, 0.11, 40.71], [-2.97, 1.54, 39.2], [-4.49, 0.11, 37.69], [-3.03, 1.53, 36.19], [-4.43, 0.12, 34.49], [-2.85, 1.54, 33.14], [-1.48, 0.11, 43.66], [-11.88, 1.54, 42.21], [-1.48, 0.11, 40.71], [-0.0, 1.54, 39.2], [-1.51, 0.11, 37.72], [-0.0, 1.54, 36.27], [-1.51, 0.11, 34.73], [-0.0, 1.55, 33.5]], "largest_force_eV_per_A": 0.055}, "notes_on_the_results": {"warnings": ["The Fermi level has reached r²SCAN's own conduction band, whose carriers hold it back, so the barriers are less sure. The edges are read just behind the relaxed atoms.", "The comparison with measurements had no search of the whole zone, and took every spin–orbit shift from r²SCAN, so it doesn't test how the edges of Sr₂Nb₂O₇ are found here."]}, "run_times": ["structure search with the learned potential PET-MAD and D3 (196 atoms): 400 s on 16 vCPUs (AMD EPYC).", "r²SCAN+rVV10 potentials and edges of a bulk crystal in our DFT code (22 atoms): 8 s on 16 vCPUs (AMD EPYC).", "HSE06 band edges of a bulk crystal in our DFT code (22 atoms): 18 s on 60 vCPUs (AMD EPYC).", "r²SCAN+rVV10 relaxation of a slab in our DFT code, 5 runs (64 to 196 atoms): 36 to 2,075 s each on 16 vCPUs (AMD EPYC, Intel Xeon).", "r²SCAN+rVV10 single point of a slab in our DFT code, 2 runs (196 atoms): 368 to 394 s each on 60 vCPUs (Intel Xeon).", "r²SCAN+rVV10 single point of a slab in our DFT code, 3 runs (64 to 132 atoms): 55 to 160 s each on 16 vCPUs (AMD EPYC, Intel Xeon).", "HSE06 band edges of Sr₂Nb₂O₇, at listed points and over the zone, in our DFT code (22 atoms): 27 s on 16 vCPUs (AMD EPYC)."]}